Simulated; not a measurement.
{"series": "Thermal ALD on CoAl(110) from Co(EtCp)2", "what_changes": "the co-reactant", "about": "These values are gathered from the members' own records, and the series may have further members that aren't given here. A pair of members is compared in the methods that have both. The methods disagree on it if two put it in opposite orders, each by more than any stated margin, and it's otherwise too close to tell if one is within that margin. Signs are counted likewise. A percentage is null where the mean size is within the margin. Agreement between methods doesn't show that they're right.", "quantities": [{"quantity": "the lowest temperature at which the film grows, limited or not, in K", "methods_and_checks": ["Our own mean-field simulations of thermal ALD on one face of the film, every 25 °C from 50 to 650 °C, with rate constants from plane-wave DFT: rev-vdW-DF2's structures and vibrations, and each functional's single points. Doses are 10 Pa of the precursor for 2 s and 100 Pa of each co-reactant for 10 s. optB88-vdW is close kin to rev-vdW-DF2, and RPBE has no dispersion, which can give a molecule a false barrier to landing. The model has only the film's own surface and buries free carbon only where a quantity says so, so it can miss the decomposition that ends a real window. It assumes that by-products never return, so that an uphill cycle can run, that a dose of Si or B limits itself, and that just one layer of a compound film can react in a cycle, and mixes freely. It also assumes that H and a co-reactant's own species don't crowd the precursor's, though in DFT's layers they do. Many windows rest on that, so a note gives rev-vdW-DF2's value with shared crowding where it differs. Each cycle has its own list of steps, whose choice can change a carbon-bearing precursor's growth hundreds of times, and decide whether there is any. A full layer can jam, since a step's products need their whole size in it, which can give a false lack of growth. Growth can be very sensitive to those sizes: making one residue 7% smaller cut one cycle's a hundredfold, and giving fragments that differ only in H their own sizes, in place of one, moved some onsets by over 200 K, in several functionals alike. Growth counts as the film's where it's near its composition, the precursor doesn't go on depositing with its residues, and no one foreign solid stays favoured, with over one atom a nm² of its foreign elements on the face, through all the doses (in unlimited growth, the precursor's) of the last cycle, or of most of the last ones where they swing. One usually is after some dose, so a real film may be impure. Growth doesn't count as self-limited where a longer dose of the precursor, or of a co-reactant with Al or Zn, was found to raise the deposit steeply, to several layers. All four functionals put every checked deposition from a halide, a carbonyl or RuO4 too far uphill, by about half of its enthalpy's mean size, so a lack of growth, or etching, may be false even where they agree. This model missed our pass mark against published processes (70% of each outcome right, and temperatures within 50 K, better than guessing their median and 75% in order). So did an earlier version, whose cases guided its changes. It ran at its own doses, on flat faces, and is fitted to no case, but wasn't built blind to any. Growth counted, self-limited or not, at any temperature that the paper tried, unless one foreign solid stayed favoured. The figures are rev-vdW-DF2's. Its new cases are too few for a pass. Of 6 processes that grew the metal, it grew it in 3, but all of those are just old cases with one more dose. In 6 that grew an oxide or a nitride, it grew no metal, but nothing else either. For 7 precursors, its temperatures of decomposition were a mean 219 K from the published ones (42% of the absolute temperature; +162 K with its sign), or 120 K (23%; +40 K) if their carbon can become graphite, against 85 K for guessing their median. Many of the published ones are only upper bounds, and one is disputed. On the old cases, which are no test of the changes, it grew the metal in 19 of the 24 that did (RPBE in 4, and rev-vdW-DF2 in 2 if every adsorbate crowds every other), and wrongly in 3 of the 11 that didn't. It was off by 78 K (16%; +58 K) in 18 lowest reported temperatures of growth, against 47 K for guessing, and by 267 K (50%; +255 K) in 8 of decomposition, or 126 K (24%; +37 K) with graphite, against 86 K. Temperatures outside 50 to 650 °C count as those ends, and without graphite 9 of the 15 precursors didn't decompose below 650 °C. Most of the processes that grew the metal burn the ligands of Ru, Rh or Ir, and none confirms the model's growth from a chloride, or of a silicide or an aluminide. The model also missed our pass mark on published processes for Co, Cu, Ni, Pt, W and four nitrides, with no silicide or aluminide among them. They were listed beforehand, but the model was then changed after runs on closely related cycles, and a few weren't calculated. In rev-vdW-DF2 it grew the metal in 13 of 15 that did (7 if every adsorbate crowds every other, and 4 in RPBE), though two of those were only a Cu precursor's own decomposition. The count stayed at 13 until more of nitrogen's steps were added, which made it 14, but that came after these results had been seen, so the gain is no test. It grew the metal in just 2 of 12 more that had been set aside as poorer tests. It grew a conducting nitride in 2 of 10 that did, and only from 450 °C. Of 28 that gave an oxide, another nitride or nothing, it wrongly grew the conductor in 11 (4 with that crowding), and nothing in 14. With O₂ or O₃ as the only co-reactant, all 12 processes of Co, Cu, Ni and W really gave oxides, but it gave the metal in 7. It was off by a mean 122 K (23% of the absolute temperature; +89 K with its sign) in 11 lowest reported temperatures of growth, most of all on the nitrides, against 79 K for guessing their median. In 11 temperatures of decomposition, many only bounds and none on Cu or Ni, it was off by 264 K (51%; +264 K), or 135 K (26%; +84 K) with graphite, against 66 K. Those figures count as 650 °C the 2 that didn't grow below that, and the 7 that didn't decompose (1 with graphite)."], "members": [{"member": "Al(C2H5)3", "note": "None up to 923 K in rev-vdW-DF2, r²SCAN+rVV10, optB88-vdW and RPBE. The precursor's carbon has no sink in the model's main runs, so any that stays shuts the face, and limits the growth by assumption. A lack of deposition by the precursor alone, or a window's upper end, is therefore no sign that it's stable. In the other limit, if its carbon can also become graphite with no barrier, which may be too easy, the precursor alone first goes on depositing at 550 °C in rev-vdW-DF2. Only bare C atoms and chains become graphite, so any other fragments can jam the face, and delay that by over 100 K."}, {"member": "Al(CH3)2Cl and then H2", "note": "None up to 923 K in RPBE. The cycles already deposit from 673 K in r²SCAN+rVV10 (solid Al4C3) and 748 K in optB88-vdW (solid C), and only the favouring of that solid keeps this from counting. How much of it would form wasn't calculated. The precursor's carbon has no sink in the model's main runs, so any that stays shuts the face, and limits the growth by assumption. A lack of deposition by the precursor alone, or a window's upper end, is therefore no sign that it's stable. In the other limit, if its carbon can also become graphite with no barrier, which may be too easy, the precursor alone first goes on depositing at 550 °C in rev-vdW-DF2. Only bare C atoms and chains become graphite, so any other fragments can jam the face, and delay that by over 100 K.", "rev-vdW-DF2": 823.0, "r²SCAN+rVV10": 748.0, "optB88-vdW": 798.0}, {"member": "Al(CH3)3", "note": "None up to 923 K in rev-vdW-DF2, r²SCAN+rVV10, optB88-vdW and RPBE. The precursor's carbon has no sink in the model's main runs, so any that stays shuts the face, and limits the growth by assumption. A lack of deposition by the precursor alone, or a window's upper end, is therefore no sign that it's stable. In the other limit, if its carbon can also become graphite with no barrier, which may be too easy, the precursor alone first goes on depositing at 550 °C in rev-vdW-DF2. Only bare C atoms and chains become graphite, so any other fragments can jam the face, and delay that by over 100 K."}, {"member": "Al(CH3)3 and then H2", "note": "None up to 923 K in rev-vdW-DF2, r²SCAN+rVV10, optB88-vdW and RPBE. With shared crowding, 823 K. The precursor's carbon has no sink in the model's main runs, so any that stays shuts the face, and limits the growth by assumption. A lack of deposition by the precursor alone, or a window's upper end, is therefore no sign that it's stable. In the other limit, if its carbon can also become graphite with no barrier, which may be too easy, the precursor alone first goes on depositing at 550 °C in rev-vdW-DF2. Only bare C atoms and chains become graphite, so any other fragments can jam the face, and delay that by over 100 K."}, {"member": "Al(CH3CH(CH2)CH3)3", "note": "None up to 923 K in rev-vdW-DF2, r²SCAN+rVV10, optB88-vdW and RPBE. The precursor's carbon has no sink in the model's main runs, so any that stays shuts the face, and limits the growth by assumption. A lack of deposition by the precursor alone, or a window's upper end, is therefore no sign that it's stable. In the other limit, if its carbon can also become graphite with no barrier, which may be too easy, the precursor alone first goes on depositing at 550 °C in rev-vdW-DF2. Only bare C atoms and chains become graphite, so any other fragments can jam the face, and delay that by over 100 K."}, {"member": "Al(N(CH3)2)3 and then H2", "note": "None up to 923 K in rev-vdW-DF2, r²SCAN+rVV10, optB88-vdW and RPBE. With shared crowding, 823 K. The precursor's carbon has no sink in the model's main runs, so any that stays shuts the face, and limits the growth by assumption. A lack of deposition by the precursor alone, or a window's upper end, is therefore no sign that it's stable. In the other limit, if its carbon can also become graphite with no barrier, which may be too easy, the precursor alone first goes on depositing at 550 °C in rev-vdW-DF2. Only bare C atoms and chains become graphite, so any other fragments can jam the face, and delay that by over 100 K."}, {"member": "AlCl3 and then H2", "note": "None up to 923 K in rev-vdW-DF2, optB88-vdW and RPBE. The cycles already deposit from 698 K in rev-vdW-DF2 (solid C), and only the favouring of that solid keeps this from counting. How much of it would form wasn't calculated. The precursor's carbon has no sink in the model's main runs, so any that stays shuts the face, and limits the growth by assumption. A lack of deposition by the precursor alone, or a window's upper end, is therefore no sign that it's stable. In the other limit, if its carbon can also become graphite with no barrier, which may be too easy, the precursor alone first goes on depositing at 550 °C in rev-vdW-DF2. Only bare C atoms and chains become graphite, so any other fragments can jam the face, and delay that by over 100 K.", "r²SCAN+rVV10": 848.0}, {"member": "AlH(CH3)2", "note": "None up to 923 K in rev-vdW-DF2, r²SCAN+rVV10, optB88-vdW and RPBE. The precursor's carbon has no sink in the model's main runs, so any that stays shuts the face, and limits the growth by assumption. A lack of deposition by the precursor alone, or a window's upper end, is therefore no sign that it's stable. In the other limit, if its carbon can also become graphite with no barrier, which may be too easy, the precursor alone first goes on depositing at 550 °C in rev-vdW-DF2. Only bare C atoms and chains become graphite, so any other fragments can jam the face, and delay that by over 100 K."}, {"member": "AlH3(N(CH3)3)", "note": "None up to 923 K in rev-vdW-DF2, r²SCAN+rVV10, optB88-vdW and RPBE. The precursor's carbon has no sink in the model's main runs, so any that stays shuts the face, and limits the growth by assumption. A lack of deposition by the precursor alone, or a window's upper end, is therefore no sign that it's stable. In the other limit, if its carbon can also become graphite with no barrier, which may be too easy, the precursor alone first goes on depositing at 550 °C in rev-vdW-DF2. Only bare C atoms and chains become graphite, so any other fragments can jam the face, and delay that by over 100 K."}, {"member": "AlI3 and then H2", "note": "None up to 923 K in RPBE. The cycles already deposit from 648 K in rev-vdW-DF2 (solid C) and 673 K in optB88-vdW (solid C), and only the favouring of that solid keeps this from counting. How much of it would form wasn't calculated. The precursor's carbon has no sink in the model's main runs, so any that stays shuts the face, and limits the growth by assumption. A lack of deposition by the precursor alone, or a window's upper end, is therefore no sign that it's stable. In the other limit, if its carbon can also become graphite with no barrier, which may be too easy, the precursor alone first goes on depositing at 550 °C in rev-vdW-DF2. Only bare C atoms and chains become graphite, so any other fragments can jam the face, and delay that by over 100 K.", "rev-vdW-DF2": 773.0, "r²SCAN+rVV10": 723.0, "optB88-vdW": 773.0}], "agreement": {"margin": 25.0, "all methods": {"on_each_member's_sign": {"agree": 2, "disagree": 0}, "on_each_pair's_order": {"agree": 0, "disagree": 0, "too_close_to_tell": 1}}, "rev-vdW-DF2 against r²SCAN+rVV10": {"on_each_member's_sign": {"agree": 2, "disagree": 0}, "on_each_pair's_order": {"agree": 0, "disagree": 0, "too_close_to_tell": 1}, "mean_difference": 62.5, "mean_absolute_difference_as_percent_of_the_mean_size": 8.5, "mean_absolute_difference_in_changes_between_members_as_percent_of_their_mean_size": null}, "optB88-vdW against r²SCAN+rVV10": {"on_each_member's_sign": {"agree": 2, "disagree": 0}, "on_each_pair's_order": {"agree": 0, "disagree": 0, "too_close_to_tell": 1}, "mean_difference": 50.0, "mean_absolute_difference_as_percent_of_the_mean_size": 6.8, "mean_absolute_difference_in_changes_between_members_as_percent_of_their_mean_size": null}}}, {"quantity": "the width of the film's window of self-limited growth up to 400 °C, in K (25 for each temperature in it)", "methods_and_checks": ["Our own mean-field simulations of thermal ALD on one face of the film, every 25 °C from 50 to 650 °C, with rate constants from plane-wave DFT: rev-vdW-DF2's structures and vibrations, and each functional's single points. Doses are 10 Pa of the precursor for 2 s and 100 Pa of each co-reactant for 10 s. optB88-vdW is close kin to rev-vdW-DF2, and RPBE has no dispersion, which can give a molecule a false barrier to landing. The model has only the film's own surface and buries free carbon only where a quantity says so, so it can miss the decomposition that ends a real window. It assumes that by-products never return, so that an uphill cycle can run, that a dose of Si or B limits itself, and that just one layer of a compound film can react in a cycle, and mixes freely. It also assumes that H and a co-reactant's own species don't crowd the precursor's, though in DFT's layers they do. Many windows rest on that, so a note gives rev-vdW-DF2's value with shared crowding where it differs. Each cycle has its own list of steps, whose choice can change a carbon-bearing precursor's growth hundreds of times, and decide whether there is any. A full layer can jam, since a step's products need their whole size in it, which can give a false lack of growth. Growth can be very sensitive to those sizes: making one residue 7% smaller cut one cycle's a hundredfold, and giving fragments that differ only in H their own sizes, in place of one, moved some onsets by over 200 K, in several functionals alike. Growth counts as the film's where it's near its composition, the precursor doesn't go on depositing with its residues, and no one foreign solid stays favoured, with over one atom a nm² of its foreign elements on the face, through all the doses (in unlimited growth, the precursor's) of the last cycle, or of most of the last ones where they swing. One usually is after some dose, so a real film may be impure. Growth doesn't count as self-limited where a longer dose of the precursor, or of a co-reactant with Al or Zn, was found to raise the deposit steeply, to several layers. All four functionals put every checked deposition from a halide, a carbonyl or RuO4 too far uphill, by about half of its enthalpy's mean size, so a lack of growth, or etching, may be false even where they agree. This model missed our pass mark against published processes (70% of each outcome right, and temperatures within 50 K, better than guessing their median and 75% in order). So did an earlier version, whose cases guided its changes. It ran at its own doses, on flat faces, and is fitted to no case, but wasn't built blind to any. Growth counted, self-limited or not, at any temperature that the paper tried, unless one foreign solid stayed favoured. The figures are rev-vdW-DF2's. Its new cases are too few for a pass. Of 6 processes that grew the metal, it grew it in 3, but all of those are just old cases with one more dose. In 6 that grew an oxide or a nitride, it grew no metal, but nothing else either. For 7 precursors, its temperatures of decomposition were a mean 219 K from the published ones (42% of the absolute temperature; +162 K with its sign), or 120 K (23%; +40 K) if their carbon can become graphite, against 85 K for guessing their median. Many of the published ones are only upper bounds, and one is disputed. On the old cases, which are no test of the changes, it grew the metal in 19 of the 24 that did (RPBE in 4, and rev-vdW-DF2 in 2 if every adsorbate crowds every other), and wrongly in 3 of the 11 that didn't. It was off by 78 K (16%; +58 K) in 18 lowest reported temperatures of growth, against 47 K for guessing, and by 267 K (50%; +255 K) in 8 of decomposition, or 126 K (24%; +37 K) with graphite, against 86 K. Temperatures outside 50 to 650 °C count as those ends, and without graphite 9 of the 15 precursors didn't decompose below 650 °C. Most of the processes that grew the metal burn the ligands of Ru, Rh or Ir, and none confirms the model's growth from a chloride, or of a silicide or an aluminide. The model also missed our pass mark on published processes for Co, Cu, Ni, Pt, W and four nitrides, with no silicide or aluminide among them. They were listed beforehand, but the model was then changed after runs on closely related cycles, and a few weren't calculated. In rev-vdW-DF2 it grew the metal in 13 of 15 that did (7 if every adsorbate crowds every other, and 4 in RPBE), though two of those were only a Cu precursor's own decomposition. The count stayed at 13 until more of nitrogen's steps were added, which made it 14, but that came after these results had been seen, so the gain is no test. It grew the metal in just 2 of 12 more that had been set aside as poorer tests. It grew a conducting nitride in 2 of 10 that did, and only from 450 °C. Of 28 that gave an oxide, another nitride or nothing, it wrongly grew the conductor in 11 (4 with that crowding), and nothing in 14. With O₂ or O₃ as the only co-reactant, all 12 processes of Co, Cu, Ni and W really gave oxides, but it gave the metal in 7. It was off by a mean 122 K (23% of the absolute temperature; +89 K with its sign) in 11 lowest reported temperatures of growth, most of all on the nitrides, against 79 K for guessing their median. In 11 temperatures of decomposition, many only bounds and none on Cu or Ni, it was off by 264 K (51%; +264 K), or 135 K (26%; +84 K) with graphite, against 66 K. Those figures count as 650 °C the 2 that didn't grow below that, and the 7 that didn't decompose (1 with graphite)."], "members": [{"member": "Al(C2H5)3", "note": "The precursor's carbon has no sink in the model's main runs, so any that stays shuts the face, and limits the growth by assumption. A lack of deposition by the precursor alone, or a window's upper end, is therefore no sign that it's stable. In the other limit, if its carbon can also become graphite with no barrier, which may be too easy, the precursor alone first goes on depositing at 550 °C in rev-vdW-DF2. Only bare C atoms and chains become graphite, so any other fragments can jam the face, and delay that by over 100 K.", "rev-vdW-DF2": 0.0, "r²SCAN+rVV10": 0.0, "optB88-vdW": 0.0, "RPBE": 0.0}, {"member": "Al(CH3)2Cl and then H2", "note": "The precursor's carbon has no sink in the model's main runs, so any that stays shuts the face, and limits the growth by assumption. A lack of deposition by the precursor alone, or a window's upper end, is therefore no sign that it's stable. In the other limit, if its carbon can also become graphite with no barrier, which may be too easy, the precursor alone first goes on depositing at 550 °C in rev-vdW-DF2. Only bare C atoms and chains become graphite, so any other fragments can jam the face, and delay that by over 100 K.", "rev-vdW-DF2": 0.0, "r²SCAN+rVV10": 0.0, "optB88-vdW": 0.0, "RPBE": 0.0}, {"member": "Al(CH3)3", "note": "The precursor's carbon has no sink in the model's main runs, so any that stays shuts the face, and limits the growth by assumption. A lack of deposition by the precursor alone, or a window's upper end, is therefore no sign that it's stable. In the other limit, if its carbon can also become graphite with no barrier, which may be too easy, the precursor alone first goes on depositing at 550 °C in rev-vdW-DF2. Only bare C atoms and chains become graphite, so any other fragments can jam the face, and delay that by over 100 K.", "rev-vdW-DF2": 0.0, "r²SCAN+rVV10": 0.0, "optB88-vdW": 0.0, "RPBE": 0.0}, {"member": "Al(CH3)3 and then H2", "note": "The precursor's carbon has no sink in the model's main runs, so any that stays shuts the face, and limits the growth by assumption. A lack of deposition by the precursor alone, or a window's upper end, is therefore no sign that it's stable. In the other limit, if its carbon can also become graphite with no barrier, which may be too easy, the precursor alone first goes on depositing at 550 °C in rev-vdW-DF2. Only bare C atoms and chains become graphite, so any other fragments can jam the face, and delay that by over 100 K.", "rev-vdW-DF2": 0.0, "r²SCAN+rVV10": 0.0, "optB88-vdW": 0.0, "RPBE": 0.0}, {"member": "Al(CH3CH(CH2)CH3)3", "note": "The precursor's carbon has no sink in the model's main runs, so any that stays shuts the face, and limits the growth by assumption. A lack of deposition by the precursor alone, or a window's upper end, is therefore no sign that it's stable. In the other limit, if its carbon can also become graphite with no barrier, which may be too easy, the precursor alone first goes on depositing at 550 °C in rev-vdW-DF2. Only bare C atoms and chains become graphite, so any other fragments can jam the face, and delay that by over 100 K.", "rev-vdW-DF2": 0.0, "r²SCAN+rVV10": 0.0, "optB88-vdW": 0.0, "RPBE": 0.0}, {"member": "Al(N(CH3)2)3 and then H2", "note": "The precursor's carbon has no sink in the model's main runs, so any that stays shuts the face, and limits the growth by assumption. A lack of deposition by the precursor alone, or a window's upper end, is therefore no sign that it's stable. In the other limit, if its carbon can also become graphite with no barrier, which may be too easy, the precursor alone first goes on depositing at 550 °C in rev-vdW-DF2. Only bare C atoms and chains become graphite, so any other fragments can jam the face, and delay that by over 100 K.", "rev-vdW-DF2": 0.0, "r²SCAN+rVV10": 0.0, "optB88-vdW": 0.0, "RPBE": 0.0}, {"member": "AlCl3 and then H2", "note": "The precursor's carbon has no sink in the model's main runs, so any that stays shuts the face, and limits the growth by assumption. A lack of deposition by the precursor alone, or a window's upper end, is therefore no sign that it's stable. In the other limit, if its carbon can also become graphite with no barrier, which may be too easy, the precursor alone first goes on depositing at 550 °C in rev-vdW-DF2. Only bare C atoms and chains become graphite, so any other fragments can jam the face, and delay that by over 100 K.", "rev-vdW-DF2": 0.0, "r²SCAN+rVV10": 0.0, "optB88-vdW": 0.0, "RPBE": 0.0}, {"member": "AlH(CH3)2", "note": "The precursor's carbon has no sink in the model's main runs, so any that stays shuts the face, and limits the growth by assumption. A lack of deposition by the precursor alone, or a window's upper end, is therefore no sign that it's stable. In the other limit, if its carbon can also become graphite with no barrier, which may be too easy, the precursor alone first goes on depositing at 550 °C in rev-vdW-DF2. Only bare C atoms and chains become graphite, so any other fragments can jam the face, and delay that by over 100 K.", "rev-vdW-DF2": 0.0, "r²SCAN+rVV10": 0.0, "optB88-vdW": 0.0, "RPBE": 0.0}, {"member": "AlH3(N(CH3)3)", "note": "The precursor's carbon has no sink in the model's main runs, so any that stays shuts the face, and limits the growth by assumption. A lack of deposition by the precursor alone, or a window's upper end, is therefore no sign that it's stable. In the other limit, if its carbon can also become graphite with no barrier, which may be too easy, the precursor alone first goes on depositing at 550 °C in rev-vdW-DF2. Only bare C atoms and chains become graphite, so any other fragments can jam the face, and delay that by over 100 K.", "rev-vdW-DF2": 0.0, "r²SCAN+rVV10": 0.0, "optB88-vdW": 0.0, "RPBE": 0.0}, {"member": "AlI3 and then H2", "note": "The precursor's carbon has no sink in the model's main runs, so any that stays shuts the face, and limits the growth by assumption. A lack of deposition by the precursor alone, or a window's upper end, is therefore no sign that it's stable. In the other limit, if its carbon can also become graphite with no barrier, which may be too easy, the precursor alone first goes on depositing at 550 °C in rev-vdW-DF2. Only bare C atoms and chains become graphite, so any other fragments can jam the face, and delay that by over 100 K.", "rev-vdW-DF2": 0.0, "r²SCAN+rVV10": 0.0, "optB88-vdW": 0.0, "RPBE": 0.0}], "agreement": {"margin": 25.0, "all methods but RPBE": {"on_each_member's_sign": {"agree": 0, "disagree": 0, "too_close_to_tell": 10}, "on_each_pair's_order": {"agree": 0, "disagree": 0, "too_close_to_tell": 45}}, "all methods": {"on_each_member's_sign": {"agree": 0, "disagree": 0, "too_close_to_tell": 10}, "on_each_pair's_order": {"agree": 0, "disagree": 0, "too_close_to_tell": 45}}, "r²SCAN+rVV10 against rev-vdW-DF2": {"on_each_member's_sign": {"agree": 0, "disagree": 0, "too_close_to_tell": 10}, "on_each_pair's_order": {"agree": 0, "disagree": 0, "too_close_to_tell": 45}, "mean_difference": 0.0, "mean_absolute_difference_as_percent_of_the_mean_size": null, "mean_absolute_difference_in_changes_between_members_as_percent_of_their_mean_size": null}, "optB88-vdW against rev-vdW-DF2": {"on_each_member's_sign": {"agree": 0, "disagree": 0, "too_close_to_tell": 10}, "on_each_pair's_order": {"agree": 0, "disagree": 0, "too_close_to_tell": 45}, "mean_difference": 0.0, "mean_absolute_difference_as_percent_of_the_mean_size": null, "mean_absolute_difference_in_changes_between_members_as_percent_of_their_mean_size": null}, "RPBE against rev-vdW-DF2": {"on_each_member's_sign": {"agree": 0, "disagree": 0, "too_close_to_tell": 10}, "on_each_pair's_order": {"agree": 0, "disagree": 0, "too_close_to_tell": 45}, "mean_difference": 0.0, "mean_absolute_difference_as_percent_of_the_mean_size": null, "mean_absolute_difference_in_changes_between_members_as_percent_of_their_mean_size": null}}}]}